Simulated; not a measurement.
{"series": "Adsorption of water and the alcohols, ROH, on Ru(0001), with a full layer of H in fcc hollows, beyond DFT", "what_changes": "the group R", "about": "These values are gathered from the members' own records, and the series may have further members that aren't given here. A pair of members is compared in the methods that have both. The methods disagree on it if two put it in opposite orders, each by more than any stated margin, and it's otherwise too close to tell if one is within that margin. Signs are counted likewise. A percentage is null where the mean size is within the margin. Agreement between methods doesn't show that they're right.", "quantities": [{"quantity": "adsorption energy, in eV", "methods_and_checks": ["Plane-wave PAW DFT, with one adsorbate in a periodic slab's cell. A learned potential proposed the poses, r²SCAN+rVV10 relaxed the best, and the other functionals took its lowest structure, which they relaxed again on metals and left as it was elsewhere, so another form may be lower in them. Each value is for the lowest structure found in which the adsorbate stays whole, counted from the clean slab and the free adsorbate, and is negative for binding. A member that reacted in every start, or in effect in its lowest structure, is missing. Reactions weren't searched for and no barrier was calculated, so a member with no remark on a lower product may be only metastable too. Members can also differ in their cell, as each one's coverage shows, and unlike surfaces in their slab's thickness and in how fully they're ended. The methods beyond DFT are single points on r²SCAN+rVV10's structures. The RPA takes the whole slab and PBEsol's orbitals, and rSE adds renormalised single excitations. A CCSD(T)-corrected value is RPA+rSE's on the slab, or failing that r²SCAN+rVV10's, plus CCSD(T)'s difference from it on a capped cluster."], "members": [{"member": "H2O", "note": "1.0 per nm²; no bond to the surface; in r²SCAN+rVV10 its class is unchecked against measurements; in RPA its class is unchecked against measurements", "RPA": -0.05, "r²SCAN+rVV10": -0.18, "rev-vdW-DF2": -0.13, "vdW-DF2": -0.13}, {"member": "EtOH", "note": "1.0 per nm²; no bond to the surface; in r²SCAN+rVV10 its class is unchecked against measurements; in RPA its class is unchecked against measurements", "RPA": -0.2, "r²SCAN+rVV10": -0.39, "rev-vdW-DF2": -0.32, "vdW-DF2": -0.3}], "agreement": {"margin": 0.05, "all methods": {"on_each_member's_sign": {"agree": 1, "disagree": 0, "too_close_to_tell": 1}, "on_each_pair's_order": {"agree": 1, "disagree": 0}}, "r²SCAN+rVV10 against RPA": {"on_each_member's_sign": {"agree": 1, "disagree": 0, "too_close_to_tell": 1}, "on_each_pair's_order": {"agree": 1, "disagree": 0}, "mean_difference": -0.16, "mean_absolute_difference_as_percent_of_the_mean_size": 128.0, "mean_absolute_difference_in_changes_between_members_as_percent_of_their_mean_size": 40.0}, "rev-vdW-DF2 against RPA": {"on_each_member's_sign": {"agree": 1, "disagree": 0, "too_close_to_tell": 1}, "on_each_pair's_order": {"agree": 1, "disagree": 0}, "mean_difference": -0.1, "mean_absolute_difference_as_percent_of_the_mean_size": 80.0, "mean_absolute_difference_in_changes_between_members_as_percent_of_their_mean_size": 26.7}, "vdW-DF2 against RPA": {"on_each_member's_sign": {"agree": 1, "disagree": 0, "too_close_to_tell": 1}, "on_each_pair's_order": {"agree": 1, "disagree": 0}, "mean_difference": -0.09, "mean_absolute_difference_as_percent_of_the_mean_size": 72.0, "mean_absolute_difference_in_changes_between_members_as_percent_of_their_mean_size": 13.3}}}]}